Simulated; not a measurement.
{"property": "energy of a planar fault", "host": "Mg", "host_structure": "hcp", "fault": "coherent twin boundary on (1 0 -1 1)", "series": ["The coherent twin boundary on (1 0 -1 1) in hcp crystals", "Planar faults in hcp Mg"], "definition": "The energy is the excess over the perfect crystal, for each unit of the fault's area. The crystal is mirrored across the boundary.", "method": "r²SCAN, with plane waves and PAW, in a periodic cell of 28 atoms with no vacuum, and two boundaries in its 34 Å. The learned potential PET-MAD relaxed 32 shaken starts, of which 28 covered the two sides' translations, and 4 in cells doubled in the plane. r²SCAN relaxed the ideal structure, the potential's lowest and a shake of the best, with the atoms and the cell's third vector free. No atom was added or removed. The plane waves faded out smoothly about a cutoff of 300 eV, with Gaussian smearing of 0.2 eV, and energies are taken to zero width. It was relaxed on 13×7×2 (generalised) k-points, and its energy is on 26×14×3 (generalised). The DFT code's search for lower electronic states ran on each final structure, and included magnetic ones. PBEsol, RPBE and LDA repeated it as single points on r²SCAN's structures, at 300, 300 and 300 eV. The structures were scaled by 0.999 for PBEsol, 1.016 for RPBE and 0.986 for LDA, which brings the pure host to that functional's own volume. There is no spin–orbit coupling, and no vibration or temperature. Neighbours are listed out to 3.86 Å, or to 1.22 times the nearest one's distance if that is more.", "known_errors": "Boundaries of this sort haven't been checked against measurements. Cells half as long again moved 14 faults' energies by 1.2 mJ/m² (0.5%) on average, and at most by 9 (2.5%). A search with about three times the starts changed none of 19 boundaries drawn at random. A metal's expansion is an estimate, corrected by the finer mesh's stress and a guessed stiffness, and can differ by 0.05 Å from its relaxed structure's.", "fault_energy_mJ_per_m2": {"r2SCAN": 97.9, "PBEsol": 88.0, "RPBE": 81.8, "LDA": 90.5}, "agreement": "The methods agree on the sign. They span 16.1, or 18% of their mean size.", "at_the_fault_r2SCAN": {"energy_for_each_cell_of_the_plane_meV": 113.6, "area_of_that_cell_ang2": 18.59, "on_the_coarser_mesh_mJ_per_m2": 94.6, "expansion_along_the_normal_ang": 0.09, "nearest_inequivalent_atoms": [{"element": "Mg", "height_ang": -5.09, "neighbours_ang": "1 Mg at 3.154, 5 Mg at 3.171, 4 Mg at 3.181, 2 Mg at 3.194"}, {"element": "Mg", "height_ang": -4.7, "neighbours_ang": "1 Mg at 3.154, 3 Mg at 3.160, 2 Mg at 3.166, 4 Mg at 3.172, 2 Mg at 3.180"}, {"element": "Mg", "height_ang": -2.66, "neighbours_ang": "1 Mg at 3.012, 1 Mg at 3.099, 2 Mg at 3.160, 2 Mg at 3.180, 2 Mg at 3.194, 2 Mg at 3.218, 2 Mg at 3.362"}, {"element": "Mg", "height_ang": -2.27, "neighbours_ang": "2 Mg at 3.088, 1 Mg at 3.099, 2 Mg at 3.166, 1 Mg at 3.173, 2 Mg at 3.180, 2 Mg at 3.218, 2 Mg at 3.290"}, {"element": "Mg", "height_ang": 0.0, "neighbours_ang": "2 Mg at 3.012, 4 Mg at 3.088, 1 Mg at 3.124, 2 Mg at 3.153, 2 Mg at 3.180"}, {"element": "Mg", "height_ang": 0.0, "neighbours_ang": "1 Mg at 3.124, 2 Mg at 3.153, 2 Mg at 3.180, 4 Mg at 3.290, 4 Mg at 3.362"}]}, "starts_on_the_coarser_mesh_r2SCAN": [{"start": "the ideal structure", "atoms": 28, "energy_mJ_per_m2": 94.6, "sideways_move_from_the_ideal_ang": 0.01, "ended": "as the one given"}, {"start": "the potential's lowest", "atoms": 28, "energy_mJ_per_m2": 94.6, "sideways_move_from_the_ideal_ang": 0.01}, {"start": "the potential's lowest", "atoms": 28, "energy_mJ_per_m2": 94.6, "sideways_move_from_the_ideal_ang": 2.59}, {"start": "a shake of the best", "atoms": 28, "energy_mJ_per_m2": 94.7, "sideways_move_from_the_ideal_ang": 0.01}], "perfect_crystal_r2SCAN": {"space_group": "P6_3/mmc (194)", "unstrained_cell_to_which_the_indices_refer": {"a_ang": 3.18, "b_ang": 3.18, "c_ang": 5.157, "alpha": 90.0, "beta": 90.0, "gamma": 120.0}, "bulk_modulus_at_fixed_shape_and_sites_GPa": 40, "atoms": [{"element": "Mg", "neighbours_ang": "6 Mg at 3.166, 6 Mg at 3.180"}]}, "structure_r2SCAN": {"space_group": "Cmcm (63)", "cell_ang": [[3.18, 0.0, 0.0], [1.59, 5.846, 0.0], [0.0, 0.0, 34.155]], "atoms_ang": ["Mg 1.590 4.489 0.955", "Mg 1.590 1.351 1.354", "Mg 3.180 3.192 3.386", "Mg 3.180 0.062 3.779", "Mg 1.590 1.873 5.822", "Mg 3.180 4.645 6.207", "Mg 1.590 3.289 8.481", "Mg 3.180 0.566 8.481", "Mg 3.180 4.645 10.754", "Mg 1.590 1.873 11.139", "Mg 3.180 0.062 13.183", "Mg 3.180 3.192 13.575", "Mg 1.590 1.351 15.607", "Mg 1.590 4.489 16.007", "Mg 3.180 2.640 18.033", "Mg 3.180 5.778 18.432", "Mg 1.590 3.937 20.464", "Mg 3.180 1.221 20.856", "Mg 3.180 5.256 22.900", "Mg 1.590 2.484 23.285", "Mg 3.180 0.716 25.558", "Mg 3.180 3.840 25.558", "Mg 1.590 2.484 27.832", "Mg 3.180 5.256 28.217", "Mg 3.180 1.221 30.260", "Mg 1.590 3.937 30.653", "Mg 3.180 5.778 32.685", "Mg 3.180 2.640 33.084"]}, "run_times": ["r²SCAN relaxation of the perfect crystal, in the DFT code (2 atoms): 12 s on 8 vCPUs (AMD EPYC).", "a search of a boundary's structures on the learned potential PET-MAD (28 atoms): 28 s on 16 vCPUs (AMD EPYC).", "r²SCAN relaxation of a fault, with single points of it and of the perfect crystal, in the DFT code (28 atoms): 332 s on 16 vCPUs (AMD EPYC).", "PBEsol search for the perfect crystal's volume, in the DFT code (2 atoms): 4 s on 8 vCPUs (AMD EPYC).", "PBEsol single points on r²SCAN's structures, in the DFT code (28 atoms): 126 s on 16 vCPUs (AMD EPYC).", "RPBE search for the perfect crystal's volume, in the DFT code (2 atoms): 5 s on 8 vCPUs (AMD EPYC).", "RPBE single points on r²SCAN's structures, in the DFT code (28 atoms): 149 s on 16 vCPUs (AMD EPYC).", "LDA search for the perfect crystal's volume, in the DFT code (2 atoms): 5 s on 8 vCPUs (AMD EPYC).", "LDA single points on r²SCAN's structures, in the DFT code (28 atoms): 136 s on 16 vCPUs (AMD EPYC)."]}